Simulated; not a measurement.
{"material": "amorphous Si₅₈Y₂₉Ta₁₃ oxynitride with 12% N", "family": "silicate, aluminate and oxynitride glasses", "design": {"Al": 0, "Mg": 0, "Sr": 0, "La": 0, "Y": 29, "Sc": 0, "Ta": 13, "Ti": 0, "nitrogen": 12}, "nominal_atomic_percent": {"Si": 20.63, "Y": 10.31, "Ta": 4.62, "O": 56.7, "N": 7.73}, "method": "One small cell of this glass, which a learned potential quenched from the melt. r²SCAN in the DFT code relaxed the atoms without spin, in a cell whose volume the potential had set, and HSE06 was run on the result. A gap lies between a cell's highest filled and lowest empty levels at Γ, so tail and defect states count. The formation energy is from the elements' crystals and O₂ and N₂ molecules, with no correction. The quench is many orders of magnitude faster than any real melt's, and the glass has no hydrogen or pores, so a deposited film may be denser or lighter. This composition may crystallise, unmix or lose nitrogen when it is really melted.", "check_against_measurements": "None of these values has been checked against measurements.", "atoms_in_the_cell": {"N": 6, "O": 45, "Si": 16, "Ta": 4, "Y": 8}, "shows_crystalline_order": false, "formation_energy_ev_per_atom": -2.911, "r2scan_gap_ev": 3.458, "hse06_gap_ev": 4.397, "relaxation": {"converged": true, "steps": 7, "energy_change_ev": -0.197, "largest_force_left_ev_per_angstrom": 0.051}, "structure_from_the_learned_potential": {"cubic_cell_side_angstrom": 10.277, "positions_angstrom": {"N": [[9.728, 5.913, 6.715], [5.809, 0.013, 4.692], [9.195, 5.716, 3.8], [3.006, 10.086, 5.4], [6.7, 5.653, 6.039], [4.195, 1.903, 9.931]], "O": [[0.869, 0.923, 6.377], [8.565, 0.686, 6.062], [5.07, 3.474, 5.435], [7.36, 9.505, 1.021], [9.663, 0.92, 8.665], [3.831, 10.239, 1.705], [0.875, 8.384, 1.352], [8.227, 1.706, 2.669], [3.052, 10.164, 8.282], [9.335, 6.795, 1.312], [3.048, 2.49, 2.089], [0.054, 3.546, 7.92], [7.518, 10.06, 8.782], [4.093, 3.608, 7.785], [3.166, 5.212, 5.757], [7.834, 2.421, 7.736], [0.866, 1.24, 1.178], [6.813, 7.556, 9.518], [3.117, 4.478, 9.984], [4.037, 6.669, 8.74], [5.463, 5.46, 3.658], [4.373, 8.501, 6.525], [1.714, 5.588, 7.979], [5.292, 1.047, 7.583], [4.369, 8.04, 3.94], [7.261, 3.524, 4.404], [1.614, 8.35, 6.975], [7.791, 1.922, 0.085], [1.653, 7.184, 3.484], [0.446, 3.423, 2.594], [7.775, 8.021, 6.714], [5.148, 9.598, 9.647], [5.202, 7.077, 1.713], [5.732, 4.339, 9.857], [5.712, 1.98, 1.854], [1.861, 6.753, 0.032], [1.435, 1.32, 3.783], [7.711, 3.987, 1.765], [9.388, 9.298, 2.847], [9.84, 7.988, 5.012], [9.991, 8.397, 9.372], [9.717, 3.127, 5.153], [9.883, 5.763, 9.478], [7.035, 7.624, 3.681], [2.677, 2.592, 5.749]], "Si": [[0.172, 7.137, 0.053], [1.459, 2.13, 2.357], [4.438, 0.596, 8.843], [2.048, 1.19, 5.25], [4.364, 3.57, 9.409], [5.573, 7.055, 3.309], [7.262, 2.406, 1.561], [6.139, 4.604, 4.879], [8.093, 1.326, 8.906], [2.906, 9.289, 6.936], [2.749, 5.875, 9.234], [3.652, 3.776, 6.239], [6.691, 9.142, 9.89], [4.158, 1.513, 1.361], [4.518, 9.364, 5.002], [0.109, 5.16, 8.061]], "Ta": [[10.106, 7.548, 3.026], [9.679, 2.138, 6.743], [9.045, 3.833, 3.451], [8.4, 6.581, 5.563]], "Y": [[9.626, 9.148, 7.214], [5.795, 7.094, 7.555], [9.783, 10.05, 0.695], [6.815, 5.82, 0.68], [1.507, 6.556, 5.693], [6.476, 1.647, 5.976], [7.367, 9.898, 3.212], [3.065, 8.216, 1.806]]}}, "structure_relaxed_by_dft": {"cubic_cell_side_angstrom": 10.277, "positions_angstrom": {"N": [[9.775, 5.88, 6.702], [5.819, 10.273, 4.693], [9.197, 5.701, 3.768], [3.03, 10.121, 5.432], [6.714, 5.657, 6.019], [4.217, 1.922, 9.939]], "O": [[0.889, 0.917, 6.412], [8.573, 0.682, 6.038], [5.083, 3.47, 5.432], [7.364, 9.472, 0.989], [9.646, 0.915, 8.639], [3.83, 10.262, 1.717], [0.842, 8.381, 1.339], [8.244, 1.632, 2.6], [3.045, 10.142, 8.308], [9.309, 6.806, 1.304], [3.078, 2.512, 2.114], [10.256, 3.528, 7.945], [7.492, 10.06, 8.744], [4.16, 3.692, 7.803], [3.204, 5.244, 5.775], [7.823, 2.408, 7.704], [0.934, 1.225, 1.22], [6.78, 7.547, 9.486], [3.144, 4.492, 10.011], [3.976, 6.683, 8.715], [5.487, 5.449, 3.638], [4.349, 8.472, 6.503], [1.695, 5.516, 8.002], [5.263, 1.051, 7.579], [4.359, 8.048, 3.908], [7.286, 3.512, 4.398], [1.599, 8.354, 6.981], [7.749, 1.896, 0.058], [1.648, 7.241, 3.464], [0.464, 3.429, 2.611], [7.786, 7.997, 6.745], [5.142, 9.606, 9.641], [5.197, 7.068, 1.695], [5.764, 4.353, 9.883], [5.724, 1.97, 1.861], [1.82, 6.732, 0.029], [1.465, 1.366, 3.822], [7.737, 3.966, 1.771], [9.393, 9.298, 2.855], [9.832, 7.932, 4.978], [9.957, 8.417, 9.384], [9.71, 3.13, 5.168], [9.832, 5.782, 9.465], [7.017, 7.628, 3.644], [2.695, 2.618, 5.821]], "Si": [[0.143, 7.151, 0.058], [1.493, 2.146, 2.384], [4.428, 0.604, 8.847], [2.07, 1.224, 5.293], [4.389, 3.595, 9.425], [5.561, 7.047, 3.285], [7.273, 2.389, 1.548], [6.152, 4.589, 4.863], [8.074, 1.323, 8.874], [2.906, 9.287, 6.945], [2.725, 5.861, 9.24], [3.689, 3.812, 6.258], [6.682, 9.134, 9.858], [4.173, 1.534, 1.372], [4.519, 9.36, 5.0], [0.088, 5.128, 8.087]], "Ta": [[10.102, 7.56, 3.01], [9.684, 2.121, 6.726], [9.062, 3.86, 3.437], [8.41, 6.588, 5.618]], "Y": [[9.614, 9.178, 7.262], [5.748, 7.039, 7.539], [9.776, 10.088, 0.743], [6.886, 5.834, 0.681], [1.503, 6.553, 5.7], [6.466, 1.632, 5.961], [7.332, 9.872, 3.174], [3.043, 8.235, 1.794]]}}, "run_times": ["a learned potential's quench at 7 K/ps in LAMMPS, 4 melts to a run, 4 runs (399 to 402 atoms): 3,820 to 4,298 s each on 4 vCPUs (AMD EPYC).", "a learned potential's quench of 6 small cells in LAMMPS (79 atoms): 237 s on 4 vCPUs (AMD EPYC).", "r²SCAN relaxation, 6 runs (79 to 81 atoms): 22 to 61 s each on 16 vCPUs (AMD EPYC, Intel Xeon).", "r²SCAN single point, 6 runs (79 to 81 atoms): 6 to 11 s each on 16 vCPUs (AMD EPYC, Intel Xeon).", "HSE06 single point, 6 runs (79 to 81 atoms): 13 to 23 s each on 16 vCPUs (AMD EPYC, Intel Xeon)."]}